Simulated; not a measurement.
{"formula": "La3Pt2ZnIn3", "space_group": "P-62m", "property": "Bader charges", "method": {"name": "r²SCAN, with Bader's analysis of the density", "program": "our DFT code", "known_error": "In our tests on over 100 crystals, our DFT code's and VASP's mean charges of an element differed by 0.01 e in the median, and by about 0.3 e at most, in perchlorates, where our DFT code's match a calculation with all the electrons."}, "notes": ["A Bader charge is not an oxidation state: in a salt it's usually smaller, and in an alloy it also counts how the atoms share the space.", "Our own script averages the atoms' charges, and gives any maximum of the density on a bond between two like atoms of a non-metal or metalloid to those atoms.", "Electrons between the atoms, as in an electride, count as an atom's unless the density has a maximum there.", "The values leave out spin–orbit coupling."], "values": {"mean_charges_e": {"La": 1.48, "Pt": -1.61, "Zn": -0.53, "In": -0.23}, "mean_basin_volumes_Å3": {"La": 22.2, "Pt": 28.6, "Zn": 19.4, "In": 24.8}}, "structure": {"cell": {"a": 7.757, "c": 4.177}, "sites": [["La", "3f", 0.4201, 0, 0], ["Pt", "2d", "1/3", "2/3", 0.5], ["Zn", "1a", 0, 0, 0], ["In", "3g", 0.7556, 0, 0.5]], "relaxed_in": "r²SCAN", "starting_structure": "a guess, made by putting other elements into another crystal's structure, and relaxing or resizing it with learned potentials"}, "ground_state": {"method": "r²SCAN", "program": "our DFT code", "energy_above_hull_meV_per_atom": 0, "magnetic_order": "none"}, "run_times": {"this_property": ["Our DFT code, r²SCAN single point with Bader charges (9 atoms, 588 k-points): 48 s on 4 vCPUs (AMD EPYC)."]}}